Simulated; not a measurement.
{"series": "Selective deposition: Mo(NtBu)₂(NMe₂)₂ [bis(tert-butylimido)bis(dimethylamido)molybdenum] on a layer of each inhibitor on bare Mo(110)", "what_changes": "the inhibitor", "about": "These values are gathered from the members' own records, and the series may have further members that aren't given here. A pair of members is compared in the methods that have both. The methods disagree on it if two put it in opposite orders, each by more than any stated margin, and it's otherwise too close to tell if one is within that margin. Signs are counted likewise. A percentage is null where the mean size is within the margin. Agreement between methods doesn't show that they're right.", "quantities": [{"quantity": "the whole precursor's adsorption energy on the full layer, in eV", "methods_and_checks": ["Plane-wave PAW DFT on slabs in the DFT code. Learned potentials proposed the structures, r²SCAN+rVV10 converged them, and any other method is a single point on those. Energies have no zero-point terms. Each member has the fastest of its searched reactions, by transition-state theory at 250 °C and 10 Pa, so the sort can change along the series. A product can fall back until its by-product leaves, or until a further step uses it up, which is assumed to take a second. An H atom that splits off an arriving molecule on a metal is assumed not to return. The layer is one packing in a small periodic cell, on an ideal slab, and a missing molecule repeats in every cell. A real layer has a range of gaps, and boundaries and dirt, and can spread aside to make room. A co-reactant can also change it, as by hydrolysing a silane's remaining ligands. So these numbers don't say whether a real film grows. No barrier in a layer has been checked against a measurement. Forty cases on layers were searched again, from another seed and with twice the effort. In r²SCAN+rVV10, 76 bound states moved by 0.06 eV on average (5% of the binding), and three were lower by 0.2 to 0.9 eV. 126 reactions' tops moved by 0.15 eV (13% of their mean distance from the gas's level): 12 were lower by 0.2 to 1.3 eV, and 14 higher by 0.2 to 1.0. So the fastest rate at 250 °C moved over a hundredfold on 17 of 75 faces. Both searches share their potentials and their rules for sites, and can miss the same path. These are calculated steps on ideal slabs, and no forecast of whether or where a film grows, even where the methods agree. A rule that we built on such steps called 22 of 50 published cases of selective deposition rightly (44%), where always saying “no selectivity” gets 25."], "members": [{"member": "Hacac [acetylacetone (enol)]", "r²SCAN+rVV10": -0.79, "rev-vdW-DF2": -0.64, "optB88-vdW": -0.99}, {"member": "Si(nPr)(OMe)₃ [trimethoxy(propyl)silane]", "r²SCAN+rVV10": -0.9, "rev-vdW-DF2": -0.77, "optB88-vdW": -1.16}, {"member": "SiMe₂(NMe₂)₂ [bis(dimethylamino)dimethylsilane]", "r²SCAN+rVV10": -0.77, "rev-vdW-DF2": -0.66, "optB88-vdW": -1.02}, {"member": "aniline", "r²SCAN+rVV10": -0.95, "rev-vdW-DF2": -0.76, "optB88-vdW": -1.09}, {"member": "butanal", "r²SCAN+rVV10": -0.7, "rev-vdW-DF2": -0.61, "optB88-vdW": -0.94}, {"member": "hexyne [3-hexyne]", "r²SCAN+rVV10": -0.8, "rev-vdW-DF2": -0.65, "optB88-vdW": -0.99}, {"member": "pyridine", "r²SCAN+rVV10": -0.79, "rev-vdW-DF2": -0.65, "optB88-vdW": -0.98}]}, {"quantity": "the energy of the fastest reaction's top on the full layer, from the reactants, in eV"}, {"quantity": "the whole precursor's adsorption energy on the layer with one molecule missing, in eV", "methods_and_checks": ["Plane-wave PAW DFT on slabs in the DFT code. Learned potentials proposed the structures, r²SCAN+rVV10 converged them, and any other method is a single point on those. Energies have no zero-point terms. Each member has the fastest of its searched reactions, by transition-state theory at 250 °C and 10 Pa, so the sort can change along the series. A product can fall back until its by-product leaves, or until a further step uses it up, which is assumed to take a second. An H atom that splits off an arriving molecule on a metal is assumed not to return. The layer is one packing in a small periodic cell, on an ideal slab, and a missing molecule repeats in every cell. A real layer has a range of gaps, and boundaries and dirt, and can spread aside to make room. A co-reactant can also change it, as by hydrolysing a silane's remaining ligands. So these numbers don't say whether a real film grows. No barrier in a layer has been checked against a measurement. Forty cases on layers were searched again, from another seed and with twice the effort. In r²SCAN+rVV10, 76 bound states moved by 0.06 eV on average (5% of the binding), and three were lower by 0.2 to 0.9 eV. 126 reactions' tops moved by 0.15 eV (13% of their mean distance from the gas's level): 12 were lower by 0.2 to 1.3 eV, and 14 higher by 0.2 to 1.0. So the fastest rate at 250 °C moved over a hundredfold on 17 of 75 faces. Both searches share their potentials and their rules for sites, and can miss the same path. These are calculated steps on ideal slabs, and no forecast of whether or where a film grows, even where the methods agree. A rule that we built on such steps called 22 of 50 published cases of selective deposition rightly (44%), where always saying “no selectivity” gets 25."], "members": [{"member": "Hacac [acetylacetone (enol)]", "r²SCAN+rVV10": -0.96, "rev-vdW-DF2": -0.78, "optB88-vdW": -1.14}, {"member": "Si(nPr)(OMe)₃ [trimethoxy(propyl)silane]", "note": "It binds more strongly beyond a barrier to its entry.", "r²SCAN+rVV10": -1.23, "rev-vdW-DF2": -1.05, "optB88-vdW": -1.45}, {"member": "SiMe₂(NMe₂)₂ [bis(dimethylamino)dimethylsilane]", "r²SCAN+rVV10": -1.52, "rev-vdW-DF2": -1.11, "optB88-vdW": -1.49}, {"member": "SiMe₃(NMe₂) [(dimethylamino)trimethylsilane]", "r²SCAN+rVV10": -3.26, "rev-vdW-DF2": -2.8, "optB88-vdW": -3.02}, {"member": "aniline", "r²SCAN+rVV10": -1.15, "rev-vdW-DF2": -0.91, "optB88-vdW": -1.21}, {"member": "butanal", "r²SCAN+rVV10": -0.74, "rev-vdW-DF2": -0.63, "optB88-vdW": -1.02}, {"member": "hexyne [3-hexyne]", "r²SCAN+rVV10": -0.94, "rev-vdW-DF2": -0.79, "optB88-vdW": -1.17}, {"member": "pyridine", "r²SCAN+rVV10": -0.86, "rev-vdW-DF2": -0.79, "optB88-vdW": -1.15}]}, {"quantity": "the energy of the fastest reaction's top on the layer with one molecule missing, from the reactants, in eV"}]}